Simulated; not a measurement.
{"formula": "RaSrMgSb2", "space_group": "Cmc2_1", "property": "orbital make-up of the electronic states", "method": {"name": "r²SCAN+rVV10, with Löwdin's projections of the states", "program": "our DFT code", "known_error": "In our tests on 61 crystals, our DFT code and VASP agreed within 0.05 eV on a centre and 1 point on a share nine times in ten, but another choice of orbitals often changes a share by 10 to 60% of itself, and typically moves a centre by 0.1 eV, or by 0.3 for an early metal's d and 0.7 for a metal's p."}, "notes": ["Our DFT code projects the states on free atoms' orbitals, made orthogonal by Löwdin's method, and our own script averages over energy, so counts and shares are approximate.", "A shell's centre is the mean energy of the middle 80% of its filled states, over all its element's atoms, and its marks are the means around their 10% and 90% points. Its count includes its share of the bonds, so a formally empty shell has one too.", "Energies are from the valence-band top, and states are counted down to −17 eV. A shell may have gaps between its marks, so its centre is a mean and needn't be a level. Weight in a distant band can pull a mark far out, and the centre too.", "The shares of the highest filled and the lowest empty state are means over any states that are degenerate with them. Those within 0.3 eV can differ, since a flatter band nearby can outweigh that state.", "The rest of the states lies in shells that aren't named, such as most elements' outer s, or in no orbital, as between the atoms. Most metals' empty p shells aren't projected on, so their neighbours' counts and shares take in part of that weight.", "The empty d shells of Ra and Sr are projected on for the shares, and not for the counts.", "The d shells of Ra and Sr are wide enough to take in part of the neighbours' states, so their weight in the filled states can be too high.", "These states are calculated without spin–orbit coupling, which would split Sb 5p.", "The remaining notes are on the crystal's structure and ground state.", "Nearly all the compounds of Ra from which the hull is built are copies of like elements' compounds, so a missing competing phase is likelier than usual.", "Without spin–orbit coupling, a narrow gap in r²SCAN+rVV10 of a compound of Sb, Te, Hg or Tl can be too wide as well as too narrow.", "With spin–orbit coupling a gap in r²SCAN+rVV10 is usually too narrow, so it needn't be nearer the real one than the gap without."], "values": {"filled_shells": {"Sb 5s": {"electrons_per_atom": 1.8, "centre_eV": -8.4, "lower_mark_eV": -8.8, "upper_mark_eV": -7.4}, "Sb 5p": {"electrons_per_atom": 4.9, "centre_eV": -1.5, "lower_mark_eV": -3.0, "upper_mark_eV": -0.7}}, "shares_within_0.3_eV_of_the_valence_band_top_percent": {"Sb 5p": 84, "Sr 4d": 7, "Ra 6d": 5, "the rest": 4}, "shares_within_0.3_eV_of_the_conduction_band_bottom_percent": {"Ra 6d": 48, "Sr 4d": 31, "Sb 5p": 6, "Sb 5s": 1, "the rest": 15}, "shares_of_the_highest_filled_state_percent": {"Sb 5p": 88, "Sr 4d": 7, "Ra 6d": 1, "the rest": 4}, "shares_of_the_lowest_empty_state_percent": {"Ra 6d": 49, "Sr 4d": 32, "Sb 5p": 3, "Sb 5s": 1, "the rest": 15}}, "structure": {"cell": {"a": 4.902, "b": 19.067, "c": 7.797}, "sites": [["Ra", "4a", 0, 0.2006, 0], ["Sr", "4a", 0, 0.0229, 0.2905], ["Mg", "4a", 0, 0.4087, 0.1302], ["Sb", "4a", 0, 0.1616, 0.5407], ["Sb", "4a", 0, 0.4421, 0.504]], "relaxed_in": "r²SCAN+rVV10", "starting_structure": "a guess, made by putting other elements into another crystal's structure, with its cell estimated from like compounds, by learned potentials and a fit to DFT's volumes"}, "ground_state": {"method": "r²SCAN+rVV10", "program": "our DFT code", "energy_above_hull_meV_per_atom": 0, "magnetic_order": "none"}, "run_times": {"this_property": ["Our DFT code, r²SCAN+rVV10 single point with density of states, 2 runs (10 atoms, 144 k-points, 1,008-point k-mesh for the density of states): 49 s to 2.2 min each on 16 vCPUs.", "Of these, the runs added for the analysis of the shells (methods run: r²SCAN+rVV10) used 35 vCPU-minutes.", "Of these, the runs added for the analysis of the band edges (methods run: r²SCAN+rVV10) used 13 vCPU-minutes.", "A calculation may also rest on runs that weren't added for it."]}}